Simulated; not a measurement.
{"property": "nucleation of a metal on a surface: a small cluster, flat against heaped", "metal": "Cu", "atoms": 2, "substrate": "bare GaAs(110)", "series": ["Cu clusters on bare GaAs(110), by the number of atoms", "Clusters of 2 atoms on bare GaAs(110), by the metal", "Clusters of 2 Cu atoms, by the substrate"], "slab": "The slab was cut from the bulk crystal, with 5 atomic layers and a bare, relaxed back. The lowest 2 are held. Its cell has 60 atoms.", "method": "Plane-wave PAW DFT, with a dipole correction, a 2×2 k-mesh shifted off Γ and 0.03 eV of Gaussian smearing, from which the energies are extrapolated to none. r²SCAN+rVV10 (cutoff 450 eV) chose the structures. PBEsol (420 eV) and rev-vdW-DF2 (420 eV) relaxed those again wherever they give a value, with no wider search. All are on r²SCAN+rVV10's lattice. HSE06+D3(BJ) (420 eV) gives single points on r²SCAN+rVV10's structures. In the DFT code each final energy had a search for lower electronic states with collinear spins, which doesn't try every magnetic order. There is no spin–orbit, zero-point or thermal term, and no vibrations were calculated. The free atom is in each method's lowest state, which needn't be the real atom's.", "search": "The learned potentials PET-MAD-S v1.6.0 and PET-OMat-S v1.0.0 (with D3) and a third one relaxed 350 random, grown and altered starts, and any that split or came within 4.3 Å of its periodic image was dropped. r²SCAN+rVV10 at 450 eV on a 1×1 k-mesh shifted off Γ began to relax 10 of their low structures, and went on with 5, of which 2 had the full settings. A potential also chose some of the relaxations' steps, but every structure here ends on DFT's own forces (at most 0.06 eV/Å, or 0.08 in the other relaxed methods).", "definitions": "A cluster is heaped if an atom sits on top of others, or stands over 1.2 Å above one and clearly further from the slab, so an upright one counts. Any other is called flat, and can be tilted, puckered or even three-dimensional. Either may be a saddle. One under which a bond of the slab has parted counts apart, as reacted. Reactions, alloying and defects weren't searched for. But for their difference, the energies are of the lower of flat and heaped, and a positive binding is a gain.", "known_errors": "This method missed our own marks against measurements. In r²SCAN+rVV10, dimers' binding on metals had a median error of 47% (0.09 eV; always guessing the measured median gives 34%), too strong in 6 of 14, with the right sign in 10 of 11 changes over 0.1 eV. Lone atoms' binding, nearly all on metals, had a median error of 26% (0.53 eV; always guessing the measured median gives 15%), too strong in 21 of 26, with the right sign in 48 of 62 changes over 0.1 eV. Whether the flat cluster of six is the lower gave the observed wetting in 50 of 59 pairs, and wrongly said 'wets' in 9 and 'does not wet' in 0, while guessing that metals alone are wetted gets 50. No nitride, silica or passivated face was among these. A search of twice the effort from another seed, on 25 random pairs of this sort, ended over 0.1 eV lower for 8 of 129 structures and as much higher for 1 (by at most 1.2 eV, or 11% of that one's binding against free atoms). It found 6 forms that the first hadn't, and missed 3. With a denser mesh (and a metal one layer thicker) or a wider sheet, the binding per atom of 12 clusters of four against free atoms moved by at most 0.09 eV (2%). Heaped less flat moved by at most 0.11 eV (10% of its mean size), but for one case whose new search missed the lowest heap, by 2.0 eV.", "doubts": ["Some of these results are doubtful; see the notes after them."], "note": "Its heaped form reaches 2.6 Å deeper than the flat one, into the surface or a hollow of it, and so isn't a mound on top.", "energies_eV": {"heaped less flat, for the whole cluster (positive if flat is lower)": {"r²SCAN+rVV10": 0.87, "HSE06+D3(BJ)": 1.03}, "binding per atom, against lone adatoms": {"r²SCAN+rVV10": 0.56, "rev-vdW-DF2": 0.57, "HSE06+D3(BJ)": 0.61}, "binding of the last atom, against a lone adatom": {"r²SCAN+rVV10": 1.13, "rev-vdW-DF2": 1.14, "HSE06+D3(BJ)": 1.23}, "energy per atom over the bulk metal": {"r²SCAN+rVV10": 1.1, "PBEsol": 1.03, "rev-vdW-DF2": 0.94}, "binding per atom, against free atoms": {"r²SCAN+rVV10": 3.04, "PBEsol": 3.05, "rev-vdW-DF2": 2.66, "HSE06+D3(BJ)": 2.73}}, "agreement_on_the_sign": {"heaped less flat, for the whole cluster (positive if flat is lower)": "all 2 methods agree", "binding per atom, against lone adatoms": "all 3 methods agree"}, "changes_of_form": ["In PBEsol the heaped cluster reacted with the surface.", "In rev-vdW-DF2 the heaped cluster reacted with the surface."], "structures_in_r²SCAN+rVV10": {"surface_cell_ang": [[11.98, 0.0], [0.0, 11.3]], "flat": {"shape": "a line", "raised_atoms": 0, "distances_between_neighbours_ang": [2.32], "each_atom's_nearest_in_the_slab_ang": ["As 2.34, Ga 2.43", "As 2.34, Ga 2.43"], "heights_over_the_clean_slab's_highest_atom_but_H_ang": [0.64, 0.64], "largest_move_of_a_slab_atom_but_H_ang": 0.68, "bader_charge_e": 0.23, "atoms'_Hirshfeld_moments_muB": [0.0, 0.0], "moment_of_the_cell_muB": 0.0, "highest_filled_and_lowest_empty_level_on_the_mesh_from_the_vacuum_eV": [-5.26, -3.74], "binding_within_the_cluster_lifted_off_and_frozen_eV": 2.18, "binding_of_that_frozen_cluster_to_the_slab_eV": 3.89, "distance_to_its_periodic_image_ang": 9.7, "atoms_from_its_middle_ang": ["Cu -1.16 0.00 0.00", "Cu 1.16 0.00 0.00"], "nearest_slab_atoms_ang": ["As 2.01 -2.06 -0.72", "As -2.00 -2.06 -0.72", "Ga 0.00 1.99 -0.79", "Ga -1.94 -0.78 -2.90", "Ga 1.96 -0.78 -2.90", "As 0.01 0.68 -2.93"]}, "heaped": {"shape": "a line", "raised_atoms": 1, "distances_between_neighbours_ang": [2.72], "each_atom's_nearest_in_the_slab_ang": ["As 2.38, Ga 2.49, As 2.54, As 2.64, As 2.66", "Ga 2.47, Ga 2.47, As 2.52, As 2.63"], "heights_over_the_clean_slab's_highest_atom_but_H_ang": [-1.94, 0.28], "largest_move_of_a_slab_atom_but_H_ang": 0.75, "bader_charge_e": 0.37, "atoms'_Hirshfeld_moments_muB": [0.0, 0.0], "moment_of_the_cell_muB": 0.0, "highest_filled_and_lowest_empty_level_on_the_mesh_from_the_vacuum_eV": [-4.66, -4.14], "binding_within_the_cluster_lifted_off_and_frozen_eV": 1.57, "binding_of_that_frozen_cluster_to_the_slab_eV": 3.63, "distance_to_its_periodic_image_ang": 10.0, "atoms_from_its_middle_ang": ["Cu -0.01 0.79 -1.11", "Cu 0.01 -0.79 1.11"], "nearest_slab_atoms_ang": ["As 0.01 1.84 1.03", "Ga -2.11 0.40 0.69", "Ga 2.13 0.40 0.69", "Ga 0.01 3.28 -1.19", "As 0.01 -3.29 0.77", "As 0.01 1.94 -3.38", "As -2.01 -0.88 -1.48", "As 2.03 -0.88 -1.48", "Ga 0.01 -2.29 -1.51", "Ga -2.04 0.54 -3.44", "Ga 2.06 0.54 -3.44"]}}, "states_in_HSE06+D3(BJ)": {"flat": {"moment_of_the_cell_muB": 0.0, "highest_filled_and_lowest_empty_level_on_the_mesh_from_the_vacuum_eV": [-5.34, -3.54]}, "heaped": {"moment_of_the_cell_muB": 0.0, "highest_filled_and_lowest_empty_level_on_the_mesh_from_the_vacuum_eV": [-4.71, -3.89]}, "clean slab": {"band_edges_from_the_vacuum_on_a_2x2_mesh_through_Gamma_eV": [-5.33, -4.0]}, "D3's_part_of_heaped_less_flat_which_can_jump_with_coordination_eV": -0.14}, "lone_adatom": {"binding_against_the_free_atom_eV": {"r²SCAN+rVV10": 2.47, "rev-vdW-DF2": 2.09, "HSE06+D3(BJ)": 2.12}, "in_r²SCAN+rVV10": {"each_atom's_nearest_in_the_slab_ang": ["As 2.37, Ga 2.39, As 2.56, Ga 2.67"], "heights_over_the_clean_slab's_highest_atom_but_H_ang": [0.04], "largest_move_of_a_slab_atom_but_H_ang": 0.44, "bader_charge_e": 0.14, "atoms'_Hirshfeld_moments_muB": [0.2], "moment_of_the_cell_muB": 1.0, "highest_filled_and_lowest_empty_level_on_the_mesh_from_the_vacuum_eV": [-4.8, -4.18]}}, "free_atom's_unpaired_electrons": {"r²SCAN+rVV10": 1.0, "PBEsol": 1.0, "rev-vdW-DF2": 1.0, "HSE06+D3(BJ)": 1.0}, "bulk_metal_cohesive_energy_eV": {"r²SCAN+rVV10": 4.14, "PBEsol": 4.08, "rev-vdW-DF2": 3.6}, "clean_slab_in_r²SCAN+rVV10": {"band_edges_from_the_vacuum_on_a_2x2_mesh_through_Gamma_eV": [-5.17, -4.16]}, "notes_on_the_results": {"doubts": ["An atom of the heaped cluster lies 1.9 Å below the slab's highest atom but H, and so in the surface or a hollow of it.", "The lone adatom is only metastable. A separate search found one that stretches or opens a bond of the surface, and is more strongly bound by 0.10 eV in rev-vdW-DF2 (5% of its binding)."]}, "run_times": ["relaxations with a learned potential, and not DFT, 5 runs (61 to 62 atoms): 1 to 14 s each on one shared H100.", "search for a cluster's structures on the learned potential PET-MAD-S v1.6.0, 2 runs (61 to 62 atoms): 226 to 887 s each on 8 vCPUs (AMD EPYC).", "search for a cluster's structures on the learned potential PET-OMat-S v1.0.0, 2 runs (61 to 62 atoms): 113 to 345 s each on 8 vCPUs (AMD EPYC).", "r²SCAN+rVV10 points of a first look at a cluster, in the DFT code, 6 runs (61 to 62 atoms): 86 to 173 s each on 8 vCPUs (AMD EPYC, Intel Xeon).", "r²SCAN+rVV10 points of a first look at a cluster (first steps chosen on PET-MAD-S v1.6.0, corrected to them), in the DFT code, 8 runs (61 to 62 atoms): 102 to 181 s each on 8 vCPUs (AMD EPYC, Intel Xeon).", "r²SCAN+rVV10 points of a first look at a cluster (first steps chosen on PET-OMat-S v1.0.0, corrected to them), in the DFT code, 4 runs (61 to 62 atoms): 100 to 195 s each on 8 vCPUs (AMD EPYC, Intel Xeon).", "r²SCAN+rVV10 points that relax a cluster, in the DFT code, 3 runs (61 to 62 atoms): 22 to 119 s each on 8 vCPUs (AMD EPYC).", "r²SCAN+rVV10 points that relax a cluster (first steps chosen on PET-MAD-S v1.6.0, corrected to them), in the DFT code, 4 runs (62 atoms): 40 to 179 s each on 8 vCPUs (AMD EPYC, Intel Xeon).", "r²SCAN+rVV10 points that relax a cluster, with the search for lower states, in the DFT code, 2 runs (61 to 62 atoms): 165 to 302 s each on 16 vCPUs (AMD EPYC).", "r²SCAN+rVV10 points that relax a cluster, with the search for lower states (first steps chosen on PET-MAD-S v1.6.0, corrected to them), in the DFT code (62 atoms): 384 s on 16 vCPUs (Intel Xeon).", "PBEsol points that relax a cluster, with the search for lower states, in the DFT code, 2 runs (61 to 62 atoms): 119 to 193 s each on 16 vCPUs (AMD EPYC, Intel Xeon).", "rev-vdW-DF2 points that relax a cluster, with the search for lower states, in the DFT code, 2 runs (61 to 62 atoms): 174 to 254 s each on 16 vCPUs (AMD EPYC, Intel Xeon).", "HSE06+D3(BJ) single point of a cluster on its slab, with the search for lower states, in the DFT code, 3 runs (61 to 62 atoms): 40 to 54 s each on one H200.", "r²SCAN+rVV10 single points of a cluster lifted off its slab, with the search for lower states, in the DFT code, 2 runs (2 atoms): 50 to 55 s each on 8 vCPUs (Intel Xeon).", "PBEsol points that relax a cluster, with the search for lower states (first steps chosen on PET-MAD-S v1.6.0, corrected to them), in the DFT code (62 atoms): 609 s on 16 vCPUs (Intel Xeon).", "rev-vdW-DF2 points that relax a cluster, with the search for lower states (first steps chosen on PET-MAD-S v1.6.0, corrected to them), in the DFT code (62 atoms): 963 s on 16 vCPUs (Intel Xeon).", "r²SCAN+rVV10 relaxation of a clean slab (60 atoms): 111 s on 16 vCPUs (AMD EPYC).", "test of whether clusters break a slab's bonds, on the learned potential PET-MAD-S v1.6.0 (64 atoms): 116 s on 4 vCPUs (Intel Xeon).", "test of whether clusters break a slab's bonds, on the learned potential PET-OMat-S v1.0.0 (64 atoms): 59 s on 4 vCPUs (Intel Xeon).", "drawing of a cluster's random starts, 14 runs (61 to 66 atoms): 2 to 3 s each on 4 vCPUs (AMD EPYC).", "r²SCAN+rVV10 points that relax a cluster (first steps chosen on PET-OMat-S v1.0.0, corrected to them), in the DFT code (61 atoms): 89 s on 8 vCPUs (AMD EPYC).", "r²SCAN+rVV10 points that relax a cluster, with the search for lower states (first steps chosen on PET-OMat-S v1.0.0, corrected to them), in the DFT code (61 atoms): 329 s on 16 vCPUs (AMD EPYC).", "PBEsol relaxation of a clean slab, 2 runs (60 atoms): 14 to 120 s each on 16 vCPUs (AMD EPYC).", "rev-vdW-DF2 relaxation of a clean slab, 2 runs (60 atoms): 21 to 249 s each on 16 vCPUs (AMD EPYC, Intel Xeon).", "r²SCAN+rVV10 single point of a clean slab, with the search for lower states, in the DFT code (60 atoms): 86 s on 16 vCPUs (AMD EPYC).", "r²SCAN+rVV10 states of a free atom in the DFT code (1 atoms): 31 s on 8 vCPUs (AMD EPYC).", "r²SCAN+rVV10 relaxation of a bulk metal in the DFT code (1 atoms): 8 s on 8 vCPUs (AMD EPYC).", "r²SCAN+rVV10 single point of a clean slab, for its band edges, in the DFT code (60 atoms): 9 s on one H200.", "PBEsol single point of a clean slab, with the search for lower states, in the DFT code (60 atoms): 54 s on 16 vCPUs (AMD EPYC).", "PBEsol states of a free atom in the DFT code (1 atoms): 11 s on 8 vCPUs (AMD EPYC).", "PBEsol relaxation of a bulk metal in the DFT code (1 atoms): 7 s on 8 vCPUs (AMD EPYC).", "rev-vdW-DF2 single point of a clean slab, with the search for lower states, in the DFT code (60 atoms): 70 s on 16 vCPUs (AMD EPYC).", "rev-vdW-DF2 states of a free atom in the DFT code (1 atoms): 23 s on 8 vCPUs (AMD EPYC).", "rev-vdW-DF2 relaxation of a bulk metal in the DFT code (1 atoms): 8 s on 8 vCPUs (AMD EPYC).", "HSE06+D3(BJ) single point of a clean slab, with the search for lower states, in the DFT code (60 atoms): 43 s on one H200.", "HSE06+D3(BJ) states of a free atom in the DFT code (1 atoms): 22 s on 8 vCPUs (AMD EPYC).", "HSE06+D3(BJ) single point of a clean slab, for its band edges, in the DFT code (60 atoms): 15 s on one H200."]}